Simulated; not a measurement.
{"property": "local vibrational modes of a defect", "host": "wurtzite AlN", "formula": "AlN", "defect": "Hf on a site of Al paired with O on a site of N", "symbol": "Hf_Al–O_N", "charge": "0", "space_group_of_the_host": "P6_3mc", "series": ["Local modes of O on a site of N paired with another defect, in wurtzite AlN", "Local modes of Hf_Al–O_N in wurtzite AlN, by charge", "Local modes of Hf_Al–O_N(0) across hosts"], "method": "Every value is calculated by DFT, and not measured, in the plane-wave PAW program VASP 6.6.1, and is in the meta-GGA r²SCAN unless it's under another method's name. The cell has 72 sites, on the lattice of r²SCAN in our DFT code, with one mean-value k-point, a cutoff of 500 eV and the PAW files Al, Hf_sv_GW, N_GW_new and O_GW_new. Each run began with a rough one in PBEsol. The form and spin that it starts from were the lowest at this charge in HSE06, in a search of many sites, shapes and spins in our DFT code, on an earlier build, in which this charge is stable for some Fermi levels. That leaves out states whose carrier spreads into the host's bands. Such a search misses a lower form in about 4% of cases. r²SCAN relaxed that start, and moved the light atom (O#1) by ±0.02 Å along three axes. The other force constants began as the perfect supercell's in r²SCAN, with guessed springs for new bonds. Those that a local mode needs were then calculated, by further moves along it, until at least 95% of it lay along calculated moves. That analysis is by our own code. To compare methods, the screened hybrid HSE06 and the GGAs PBEsol and RPBE were each set to relax the defect in that cell, and to move one light atom there along its stiffest axis. All keep that one lattice. Each method's own would change its values. There is no dispersion term, spin–orbit coupling, temperature or zero-point expansion of the lattice.", "lab_check": "For modes of heavier atoms, r²SCAN passed a check against 45 measured lines in semiconductors, with none in an oxide. It found no mode for one. Its harmonic values of the rest were 2.0% off on average and 9% at worst, and its changes between defects in one host were 8% off, with the right sign in 269 of the 270 that were over 3%. HSE06 was about 2% off, and PBEsol and RPBE 3 to 4% too low. Over both H and heavier atoms, 45 isotope shifts were 4.6% off. Most of the measured lines were read in abstracts, reviews and tables, and no mode in a gap of the host's bands was among them.", "known_error": "In 95 defects in oxides, nitrides and other crystals with wide gaps, a cell of about twice this size changed local modes by 0.5% on average and 2.6% at most, but for one that relaxed otherwise. A 2×2×2 k-mesh changed those of about 120 defects by 0.2% on average and 3% at most. Harder PAW files at 950 eV changed 115 defects' modes by 0.5% on average and 7% at most. Moving every atom changed three defects' by at most 0.2%. A mode near a band's edge can count as local in one cell and not in another, and one can be missed if it's weakly localised, above all in a gap, or if it lies mostly on a displaced neighbour. Under 1,000 cm⁻¹ HSE06's values, which come from its forces, are now and then rough. ", "definitions": "A local mode here lies outside the perfect crystal's phonon bands (over 1% above their top, or in a gap and 2.5% clear of them), and has at least 30% of its kinetic energy on the light atoms and their neighbours. The defect's other atoms may have modes of their own, which are given apart, and only where they were calculated and lie over 2% above the bands. The point group is that of the atoms within about 3 Å of the defect, to 0.05 Å. Modes that it makes degenerate are given as one, at their mean, since the cell's shape and its k-points can split them, and can lower the point group too. Wavenumbers are harmonic unless they're called anharmonic, and are for each element's commonest isotope. Whether a mode shows in infrared absorption or Raman scattering isn't calculated. A light atom's force constants and own wavenumbers are with every other atom held, along its three principal axes, and aren't lines of a spectrum. Its quartiles are those of the wavenumbers among which its kinetic energy along that axis is shared once all atoms move. Inside the host's bands these are rough, since they rest mostly on the perfect crystal's force constants, and are no sharp lines. A small v is a vacancy.", "structure_in_r²SCAN": {"shape": "One O lies between the sites, with 3 Al at 1.79 to 2.01 Å and 1 Hf at 2.10 Å. One Hf lies on a 4-fold site of Al, with 4 N at 2.03 to 2.93 Å and 1 O at 2.10 Å. A 4-fold site of N is empty, 1.01 Å from the O and 1.72 Å from the Hf. Those two atoms are 2.10 Å apart.", "point_group": "Cs", "atoms_Å": {"O#1": "0.000 0.000 0.000", "Al#2": "0.226 1.761 -0.218", "Al#3": "-1.408 -1.080 -0.222", "Al#4": "0.217 -0.121 1.998", "Hf#5": "1.742 -0.998 -0.622"}, "largest_force_left_eV/Å": 0.009}, "electrons_in_r²SCAN": {"net_spin_μB": 0, "least_gap_within_one_spin_at_the_k_point_eV": 1.6, "energies_of_other_net_spins_above_it_unrelaxed_eV": {"2 μB": 0.8}}, "top_of_the_host's_phonon_bands_in_r²SCAN": "898 cm⁻¹, from the force constants of a perfect cell of 160 sites. Those lack the long-range field of the longest longitudinal optical waves, which may lie higher, or in a gap. Without that field a gap among the optical bands can also close, and a mode in it then isn't listed.", "local_modes": "In r²SCAN none was found about O#1, whose motion is shared among the host's own modes, or only weakly localised.", "light_atoms_in_r²SCAN": [{"atom": "O#1", "neighbours_Å": {"Al#2": 1.788, "Al#3": 1.789, "Al#4": 2.013, "Hf#5": 2.102}, "principal_axes": [{"axis": "-0.50 -0.87 -0.01", "force_constant_eV/Å²": 28.7, "own_wavenumber_cm⁻¹": 698, "quartiles_cm⁻¹": [550, 800, 850]}, {"axis": "-0.79 0.45 0.42", "force_constant_eV/Å²": 20.0, "own_wavenumber_cm⁻¹": 583, "quartiles_cm⁻¹": [510, 570, 610]}, {"axis": "0.37 -0.22 0.91", "force_constant_eV/Å²": 10.0, "own_wavenumber_cm⁻¹": 413, "quartiles_cm⁻¹": [310, 360, 440]}]}], "own_wavenumber_of_O#1_along_its_stiffest_axis": {"by_method_cm⁻¹": {"r²SCAN": 698, "HSE06": 691, "PBEsol": 678, "RPBE": 686}, "methods'_range_as_%_of_their_mean": 3.0}, "bonds_by_method_Å": {"mean from O#1 to Al#2 and Al#3": {"r²SCAN": 1.789, "HSE06": 1.791, "PBEsol": 1.796, "RPBE": 1.794}}, "host_crystal": {"primitive_cell_Å": ["3.1071 0.0000 0.0000", "-1.5536 2.6908 0.0000", "0.0000 0.0000 4.9789"], "supercell_matrices": {"72 sites": [[-3, -1, -1], [3, 1, -1], [0, -3, 1]]}}, "run_times": ["r²SCAN relaxation, force constants and local modes, in VASP, in the small cell (72 atoms): 2,132 s on 16 vCPUs (AMD EPYC).", "HSE06 relaxation and displacements, in VASP, in the small cell (72 atoms): 743 s on 16 vCPUs (Intel Xeon).", "PBEsol relaxation and displacements, in VASP, in the small cell (72 atoms): 193 s on 16 vCPUs (Intel Xeon).", "RPBE relaxation and displacements, in VASP, in the small cell (72 atoms): 231 s on 16 vCPUs (AMD EPYC).", "r²SCAN single point at another spin, in VASP, in the small cell (72 atoms): 96 s on 16 vCPUs (AMD EPYC)."]}